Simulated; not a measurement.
{"material": "F-43m BeS(110) on P6₃mc ZnO(10-10)", "family": "junctions of semiconductors and insulators", "design": {"substrate": "ZnO", "film": "BeS", "fit": 1}, "method": "One abrupt interface between two stoichiometric slabs in vacuum, at 0 K, with the film strained to the substrate. Indices are on the axes of each space group's standard setting. Each crystal was relaxed beforehand in r²SCAN+rVV10 in VASP. The learned potential PET-MAD ranked its faces and endings, and with D3 chose the arrangement, and but for magnetic metals and some other magnets set the film's thinning and inner displacements and each slab's far face, which DFT holds as they are. r²SCAN+rVV10 in our DFT code (PAW, 480 eV, dipole correction) relaxed up to 6 Å on each side of the interface, and the same atoms of each slab alone, for up to three pairs of endings. The values are those of the pair with the highest work of separation less the cost of its two cuts, which is the potential's less what the bare slabs gain in DFT. Band edges are those of the unstrained bulk crystals in HSE06, plus any spin–orbit shift from r²SCAN in VASP, lined up by the atoms' potentials in each slab's middle, and followed to the interface along any field there.", "check_against_measurements": {"summary": "The valence offsets were compared with published measurements on 103 pairs, whatever face was measured, and the conduction offsets on 40, many of them derived from measured gaps. They were 0.91 and 0.93 eV off (root mean square). Half of the valence offsets were within 0.38 eV, but 19 missed by over 1 eV, and the worst by 3.9 eV. Sorted afterwards, those with a face that is said to be made neutral by a partly filled plane, or with a warning of a field, did no better than predicting no change, and those with a gap of over 6 eV were about 1.2 eV off. The work and the dipole are unchecked. About a fifth of the library was added after this comparison: most of its magnets, ordered alloys and semimetals, every crystal of over 24 atoms, and those with Pr, Nd or a noble gas.", "properties": {"valence offset": {"bar": "missed, with a mean error in a change of 0.92 eV, against a bar of 0.35 and 1.76 for predicting no change", "least_change_taken_as_resolved": "0.95 eV"}, "conduction offset": {"bar": "missed, with a mean error in a change of 0.70 eV, against a bar of 0.35 and 1.42 for predicting no change", "least_change_taken_as_resolved": "0.95 eV"}}}, "known_limit": "Our DFT code often warns that a k-mesh, which is shifted off Γ, lacks the crystal's symmetry. For 107 bulk crystals with that warning, the HSE06 gaps were within 0.1 eV of VASP's. Its effect on the slabs is untested.", "warnings": ["Nothing tests how far the two crystals would react in time, or whether this interface could be grown. Other faces, endings or oxygen contents can give very different values."], "substrate": {"formula": "ZnO", "space_group": "P6_3mc", "lattice_lengths_A": [3.232, 3.232, 5.202], "face": "(10-10)", "cells_in_the_ending": 1, "outer_planes_before_relaxing": "ZnO, ZnO at 0.9 Å, ZnO at 2.8 Å", "on_the_relaxed_bare_face": "each element's outermost atom lies at a depth of 0.0 Å for O and 0.3 Å for Zn", "hse06_gap_eV": 2.52, "r2scan_rvv10_gap_without_spin_orbit_coupling_eV": 1.19, "spin_orbit_coupling_included": true, "bare_ionisation_energy_eV": 7.07, "bare_electron_affinity_eV": 4.55}, "film": {"formula": "BeS", "space_group": "F-43m", "lattice_lengths_A": [4.865, 4.865, 4.865], "face": "(110)", "cells_in_the_ending": 1, "outer_planes_before_relaxing": "BeS, BeS at 1.7 Å", "on_the_relaxed_bare_face": "each element's outermost atom lies at a depth of 0.0 Å for S and 0.5 Å for Be", "note": "The lattice lengths are the unstrained crystal's, and the bare levels the strained film's.", "hse06_gap_eV": 4.08, "r2scan_rvv10_gap_without_spin_orbit_coupling_eV": 3.53, "spin_orbit_coupling_included": false, "bare_ionisation_energy_eV": 7.19, "bare_electron_affinity_eV": 3.11}, "fit": "5 cells of BeS(110) on 5 of ZnO(10-10), with [1-1-2] along [1-21-3], in 84.1 Å² and 270 atoms; the film is strained by +3.1% and −2.6% in the plane and −0.4% along its normal", "values": {"valence_offset_eV": 0.42, "conduction_offset_eV": 1.98, "work_of_separation_J_per_m2": 0.97, "shortest_distance_across_A": 1.53, "interface_dipole_eV": 0.54, "alignment": "staggered (type II), with the lower conduction edge in ZnO and the higher valence edge in BeS"}, "standard_errors": {}, "definitions": {"valence_offset_eV": "The film's valence edge less the substrate's.", "conduction_offset_eV": "The film's conduction edge less the substrate's.", "work_of_separation_J_per_m2": "The energy to part the interface into two relaxed slabs, with the film still strained.", "shortest_distance_across_A": "The shortest distance between an atom of the substrate and one of the film.", "interface_dipole_eV": "How far joining raises the film's levels against the substrate's, from where a common vacuum level puts them."}, "search": ["the learned potential PET-MAD, with D3's dispersion, relaxed 32 placings, and has a work of separation of 1.01 J/m² for this one", "ZnO ends, before relaxing and in one cell of its face, in ZnO, ZnO at 0.9 Å, ZnO at 2.8 Å", "BeS ends, before relaxing and in one cell of its face, in BeS, BeS at 1.7 Å"], "other_endings": [], "bonding": "shortest distance across 1.53 Å (Be–O, the film's atom first); contacts within 1.17 times their covalent radii and 0.7 Å of both atoms' shortest: Be–O 3.6 per nm² at 1.53–1.60 Å, S–Zn 4.8 per nm² at 2.32–2.56 Å", "structure": {"cell_A": [[3.232, 5.202, 0.0], [-12.928, 5.202, 0.0], [0.0, 0.0, 53.76]], "symbols": "Zn O Zn O Zn O Zn O Zn O Zn O Zn O Zn O Zn O Zn O Zn O Zn O Zn O Zn O Zn O Zn O Zn O Zn O Zn O Zn O Zn O Zn O Zn O Zn O Zn O Zn O Zn O Zn O Zn O Zn O Zn O Zn O Zn O Zn O Zn O Zn O Zn O Zn O Zn O Zn O Zn O Zn O Zn O Zn O Zn O Zn O Zn O Zn O Zn O Zn O Zn O Zn O Zn O Zn O Zn O Zn O Zn O Zn O Zn O Zn O Zn O Zn O Zn O Zn O Zn O Zn O Zn O Zn O Zn O Zn O Zn O Zn O Zn O Zn O Zn O Zn O Zn O Zn O Zn O Zn O Be S Be S Be S Be S Be S Be S Be S Be S Be S Be S Be S Be S Be S Be S Be S Be S Be S Be S Be S Be S Be S Be S Be S Be S Be S Be S Be S Be S Be S Be S Be S Be S Be S Be S Be S Be S Be S Be S Be S Be S Be S Be S Be S Be S Be S Be S Be S Be S Be S Be S Be S Be S Be S Be S Be S", "substrate_atoms": 160, "positions_from_the_learned_potential_A": [[-8.09, 5.03, 7.39], [-8.08, 8.42, 7.07], [-6.47, 7.81, 7.87], [-6.47, 5.85, 7.99], [-6.47, 5.19, 9.9], [-6.47, 8.44, 9.82], [-8.08, 7.83, 10.74], [-8.08, 5.85, 10.77], [-8.08, 5.2, 12.63], [-8.08, 8.43, 12.63], [-6.46, 7.8, 13.56], [-6.46, 5.83, 13.56], [-6.46, 5.2, 15.43], [-6.46, 8.43, 15.43], [-8.08, 7.8, 16.36], [-8.08, 5.83, 16.36], [-8.08, 5.2, 18.22], [-8.08, 8.43, 18.22], [-6.46, 7.8, 19.16], [-6.46, 5.83, 19.16], [-6.46, 5.2, 21.02], [-6.46, 8.43, 21.02], [-8.08, 7.8, 21.96], [-8.08, 5.83, 21.96], [-8.05, 5.18, 23.79], [-8.13, 8.46, 23.81], [-9.68, 7.8, 24.84], [-9.62, 5.84, 24.69], [-6.46, 5.29, 26.66], [-6.57, 8.48, 26.46], [-7.93, 7.72, 27.69], [-8.13, 5.57, 27.84], [-4.86, 5.03, 7.39], [-4.85, 8.42, 7.07], [-6.47, 2.61, 7.87], [-3.24, 5.85, 7.99], [-3.23, 5.19, 9.9], [-6.47, 3.23, 9.82], [-4.85, 7.83, 10.74], [-4.85, 5.85, 10.77], [-4.85, 5.2, 12.63], [-4.85, 8.43, 12.63], [-6.46, 2.6, 13.56], [-3.23, 5.83, 13.56], [-3.23, 5.2, 15.43], [-6.46, 3.23, 15.43], [-4.85, 7.8, 16.36], [-4.85, 5.83, 16.36], [-4.85, 5.2, 18.22], [-4.85, 8.43, 18.22], [-6.46, 2.6, 19.16], [-3.23, 5.83, 19.16], [-3.23, 5.2, 21.02], [-6.46, 3.23, 21.02], [-4.85, 7.8, 21.96], [-4.85, 5.83, 21.96], [-4.87, 5.22, 23.81], [-4.81, 8.41, 23.84], [-6.51, 7.81, 24.62], [-6.48, 5.84, 24.79], [-3.25, 5.21, 26.57], [-6.34, 3.34, 26.62], [-4.85, 8.1, 27.13], [-4.82, 6.15, 27.37], [-1.62, 5.03, 7.39], [-4.85, 3.22, 7.07], [-3.23, 2.61, 7.87], [-0.01, 5.85, 7.99], [-0.0, 5.19, 9.9], [-3.23, 3.23, 9.82], [-4.85, 2.62, 10.74], [-1.62, 5.85, 10.77], [-1.62, 5.2, 12.63], [-4.85, 3.23, 12.63], [-3.23, 2.6, 13.56], [-0.0, 5.83, 13.56], [-0.0, 5.2, 15.43], [-3.23, 3.23, 15.43], [-4.85, 2.6, 16.36], [-1.62, 5.83, 16.36], [-1.62, 5.2, 18.22], [-4.85, 3.23, 18.22], [-3.23, 2.6, 19.16], [-0.0, 5.83, 19.16], [-0.0, 5.2, 21.02], [-3.23, 3.23, 21.02], [-4.85, 2.6, 21.96], [-1.62, 5.83, 21.96], [-1.6, 5.2, 23.83], [-4.84, 3.25, 23.81], [-6.4, 2.59, 24.75], [-3.25, 5.84, 24.7], [-0.05, 5.29, 26.66], [-3.28, 3.24, 26.63], [-4.82, 2.53, 27.71], [-1.7, 5.86, 27.38], [-11.32, 5.03, 7.39], [1.61, 3.22, 7.07], [-9.7, 7.81, 7.87], [-9.7, 5.85, 7.99], [-9.7, 5.19, 9.9], [-9.7, 8.44, 9.82], [1.62, 2.62, 10.74], [-11.31, 5.85, 10.77], [-11.31, 5.2, 12.63], [1.62, 3.23, 12.63], [-9.7, 7.8, 13.56], [-9.7, 5.83, 13.56], [-9.7, 5.2, 15.43], [-9.7, 8.43, 15.43], [1.62, 2.6, 16.36], [-11.31, 5.83, 16.36], [-11.31, 5.2, 18.22], [1.62, 3.23, 18.22], [-9.7, 7.8, 19.16], [-9.7, 5.83, 19.16], [-9.7, 5.2, 21.02], [-9.7, 8.43, 21.02], [1.62, 2.6, 21.96], [-11.31, 5.83, 21.96], [-11.32, 5.25, 23.85], [1.64, 3.18, 23.85], [0.02, 2.52, 24.72], [-0.09, 0.56, 24.71], [-9.73, 5.26, 26.57], [-9.56, 8.37, 26.82], [1.56, 2.62, 27.52], [-11.36, 6.08, 26.89], [1.61, 5.03, 7.39], [-1.62, 3.22, 7.07], [-0.0, 2.61, 7.87], [-0.01, 0.64, 7.99], [-9.7, 10.4, 9.9], [-0.0, 3.23, 9.82], [-1.62, 2.62, 10.74], [1.61, 5.85, 10.77], [1.62, 5.2, 12.63], [-1.62, 3.23, 12.63], [-0.0, 2.6, 13.56], [-0.0, 0.63, 13.56], [-0.0, 0.0, 15.43], [-0.0, 3.23, 15.43], [-1.62, 2.6, 16.36], [1.62, 5.83, 16.36], [1.62, 5.2, 18.22], [-1.62, 3.23, 18.22], [-0.0, 2.6, 19.16], [-0.0, 0.63, 19.16], [-0.0, 0.0, 21.02], [-0.0, 3.23, 21.02], [-1.62, 2.6, 21.96], [1.62, 5.83, 21.96], [1.56, 5.15, 23.79], [-1.61, 3.23, 23.83], [-3.24, 2.62, 24.73], [0.01, 5.85, 24.76], [-9.7, 10.33, 26.63], [-0.01, 3.33, 26.52], [-1.6, 2.58, 27.21], [-1.52, 0.69, 27.7], [-10.39, 7.65, 46.2], [-10.63, 5.71, 46.69], [-11.69, 5.2, 44.96], [-8.95, 8.33, 44.91], [-10.08, 7.8, 43.18], [-10.58, 5.73, 43.21], [-11.69, 5.2, 41.5], [-8.96, 8.33, 41.5], [-10.07, 7.8, 39.79], [-10.57, 5.73, 39.79], [-11.69, 5.2, 38.07], [-8.96, 8.33, 38.07], [-10.07, 7.8, 36.36], [-10.57, 5.73, 36.36], [-11.69, 5.2, 34.64], [-8.96, 8.33, 34.64], [-10.07, 7.8, 32.98], [-10.57, 5.75, 32.98], [-11.68, 5.24, 31.27], [-8.9, 8.36, 31.29], [-10.35, 7.67, 30.1], [-10.57, 5.77, 29.63], [1.25, 5.57, 46.2], [1.01, 3.63, 46.69], [-0.05, 3.12, 44.96], [-0.55, 1.05, 44.91], [1.56, 5.72, 43.18], [1.06, 3.65, 43.21], [-0.05, 3.12, 41.5], [-0.55, 1.05, 41.5], [1.56, 5.72, 39.79], [1.06, 3.65, 39.79], [-0.05, 3.12, 38.07], [-0.55, 1.05, 38.07], [1.56, 5.72, 36.36], [1.06, 3.65, 36.36], [-0.05, 3.12, 34.64], [-0.55, 1.05, 34.64], [1.57, 5.73, 32.89], [1.06, 3.65, 32.93], [-0.09, 3.06, 31.25], [-0.57, 1.03, 31.13], [1.46, 5.69, 29.25], [1.04, 3.64, 29.55], [-4.57, 6.61, 46.2], [-4.81, 4.67, 46.69], [-5.87, 4.16, 44.96], [-3.14, 7.29, 44.91], [-4.26, 6.76, 43.18], [-4.76, 4.69, 43.21], [-5.87, 4.16, 41.5], [-3.14, 7.29, 41.5], [-4.25, 6.76, 39.79], [-4.76, 4.69, 39.79], [-5.87, 4.16, 38.07], [-3.14, 7.29, 38.07], [-4.25, 6.76, 36.36], [-4.76, 4.69, 36.36], [-5.87, 4.16, 34.64], [-3.14, 7.29, 34.64], [-4.25, 6.74, 32.91], [-4.78, 4.67, 32.94], [-5.98, 4.0, 31.3], [-3.25, 7.21, 31.17], [-5.04, 6.23, 28.88], [-4.95, 4.35, 29.53], [-3.28, 3.49, 46.2], [-3.52, 1.55, 46.69], [-1.35, 6.24, 44.96], [-1.84, 4.17, 44.91], [-2.97, 3.63, 43.18], [-3.47, 1.57, 43.21], [-1.35, 6.24, 41.5], [-1.85, 4.17, 41.5], [-2.96, 3.64, 39.79], [-3.46, 1.57, 39.79], [-1.35, 6.24, 38.07], [-1.85, 4.17, 38.07], [-2.96, 3.64, 36.36], [-3.46, 1.57, 36.36], [-1.35, 6.24, 34.64], [-1.85, 4.17, 34.64], [-2.99, 3.64, 32.99], [-3.46, 1.58, 32.97], [-1.42, 6.31, 31.29], [-1.8, 4.23, 31.31], [-3.21, 3.54, 30.09], [-3.44, 1.63, 29.68], [-9.09, 4.53, 46.2], [-6.1, 7.8, 46.69], [-7.16, 7.28, 44.96], [-7.66, 5.21, 44.91], [-8.78, 4.67, 43.18], [-6.05, 7.81, 43.21], [-7.16, 7.28, 41.5], [-7.66, 5.21, 41.5], [-8.78, 4.68, 39.79], [-6.05, 7.81, 39.79], [-7.16, 7.28, 38.07], [-7.66, 5.21, 38.07], [-8.78, 4.68, 36.36], [-6.05, 7.81, 36.36], [-7.16, 7.28, 34.64], [-7.66, 5.21, 34.64], [-8.77, 4.69, 32.9], [-6.03, 7.82, 32.93], [-7.12, 7.27, 31.24], [-7.65, 5.23, 31.16], [-8.67, 5.11, 29.27], [-6.21, 7.86, 29.4]], "relaxed_positions_A": [[-8.09, 5.03, 7.39], [-8.08, 8.42, 7.07], [-6.47, 7.81, 7.87], [-6.47, 5.85, 7.99], [-6.47, 5.19, 9.9], [-6.47, 8.44, 9.82], [-8.08, 7.83, 10.74], [-8.08, 5.85, 10.77], [-8.08, 5.2, 12.63], [-8.08, 8.43, 12.63], [-6.46, 7.8, 13.56], [-6.46, 5.83, 13.56], [-6.46, 5.2, 15.43], [-6.46, 8.43, 15.43], [-8.08, 7.8, 16.36], [-8.08, 5.83, 16.36], [-8.08, 5.2, 18.22], [-8.08, 8.43, 18.22], [-6.46, 7.8, 19.16], [-6.46, 5.83, 19.16], [-6.46, 5.2, 21.02], [-6.46, 8.43, 21.02], [-8.08, 7.8, 21.96], [-8.08, 5.83, 21.96], [-8.05, 5.17, 23.79], [-8.13, 8.47, 23.8], [-9.68, 7.8, 24.85], [-9.62, 5.84, 24.68], [-6.46, 5.28, 26.66], [-6.58, 8.49, 26.45], [-7.92, 7.72, 27.69], [-8.13, 5.58, 27.84], [-4.86, 5.03, 7.39], [-4.85, 8.42, 7.07], [-6.47, 2.61, 7.87], [-3.24, 5.85, 7.99], [-3.23, 5.19, 9.9], [-6.47, 3.23, 9.82], [-4.85, 7.83, 10.74], [-4.85, 5.85, 10.77], [-4.85, 5.2, 12.63], [-4.85, 8.43, 12.63], [-6.46, 2.6, 13.56], [-3.23, 5.83, 13.56], [-3.23, 5.2, 15.43], [-6.46, 3.23, 15.43], [-4.85, 7.8, 16.36], [-4.85, 5.83, 16.36], [-4.85, 5.2, 18.22], [-4.85, 8.43, 18.22], [-6.46, 2.6, 19.16], [-3.23, 5.83, 19.16], [-3.23, 5.2, 21.02], [-6.46, 3.23, 21.02], [-4.85, 7.8, 21.96], [-4.85, 5.83, 21.96], [-4.87, 5.22, 23.82], [-4.81, 8.4, 23.83], [-6.51, 7.81, 24.62], [-6.48, 5.85, 24.79], [-3.26, 5.2, 26.57], [-6.34, 3.34, 26.61], [-4.86, 8.1, 27.13], [-4.83, 6.16, 27.36], [-1.62, 5.03, 7.39], [-4.85, 3.22, 7.07], [-3.23, 2.61, 7.87], [-0.01, 5.85, 7.99], [-0.0, 5.19, 9.9], [-3.23, 3.23, 9.82], [-4.85, 2.62, 10.74], [-1.62, 5.85, 10.77], [-1.62, 5.2, 12.63], [-4.85, 3.23, 12.63], [-3.23, 2.6, 13.56], [0.0, 5.83, 13.56], [0.0, 5.2, 15.43], [-3.23, 3.23, 15.43], [-4.85, 2.6, 16.36], [-1.62, 5.83, 16.36], [-1.62, 5.2, 18.22], [-4.85, 3.23, 18.22], [-3.23, 2.6, 19.16], [0.0, 5.83, 19.16], [0.0, 5.2, 21.02], [-3.23, 3.23, 21.02], [-4.85, 2.6, 21.96], [-1.62, 5.83, 21.96], [-1.6, 5.2, 23.84], [-4.84, 3.26, 23.8], [-6.4, 2.59, 24.75], [-3.25, 5.84, 24.7], [-0.05, 5.3, 26.67], [-3.29, 3.23, 26.63], [-4.84, 2.53, 27.73], [-1.71, 5.86, 27.37], [-11.32, 5.03, 7.39], [1.61, 3.22, 7.07], [-9.7, 7.81, 7.87], [-9.7, 5.85, 7.99], [-9.7, 5.19, 9.9], [-9.7, 8.44, 9.82], [1.62, 2.62, 10.74], [-11.31, 5.85, 10.77], [-11.31, 5.2, 12.63], [1.62, 3.23, 12.63], [-9.7, 7.8, 13.56], [-9.7, 5.83, 13.56], [-9.7, 5.2, 15.43], [-9.7, 8.43, 15.43], [1.62, 2.6, 16.36], [-11.31, 5.83, 16.36], [-11.31, 5.2, 18.22], [1.62, 3.23, 18.22], [-9.7, 7.8, 19.16], [-9.7, 5.83, 19.16], [-9.7, 5.2, 21.02], [-9.7, 8.43, 21.02], [1.62, 2.6, 21.96], [-11.31, 5.83, 21.96], [-11.32, 5.26, 23.87], [1.64, 3.17, 23.85], [0.01, 2.51, 24.72], [-0.1, 0.56, 24.71], [-9.73, 5.27, 26.58], [-9.56, 8.37, 26.82], [1.55, 2.64, 27.51], [-11.36, 6.12, 26.85], [1.61, 5.03, 7.39], [-1.62, 3.22, 7.07], [-0.0, 2.61, 7.87], [-0.01, 0.64, 7.99], [-9.7, 10.4, 9.9], [-0.0, 3.23, 9.82], [-1.62, 2.62, 10.74], [1.61, 5.85, 10.77], [1.62, 5.2, 12.63], [-1.62, 3.23, 12.63], [0.0, 2.6, 13.56], [0.0, 0.63, 13.56], [0.0, 0.0, 15.43], [0.0, 3.23, 15.43], [-1.62, 2.6, 16.36], [1.62, 5.83, 16.36], [1.62, 5.2, 18.22], [-1.62, 3.23, 18.22], [0.0, 2.6, 19.16], [0.0, 0.63, 19.16], [0.0, 0.0, 21.02], [0.0, 3.23, 21.02], [-1.62, 2.6, 21.96], [1.62, 5.83, 21.96], [1.55, 5.14, 23.79], [-1.61, 3.23, 23.82], [-3.24, 2.62, 24.73], [0.01, 5.86, 24.76], [-9.69, 10.33, 26.63], [-0.02, 3.35, 26.52], [-1.6, 2.58, 27.22], [-1.51, 0.7, 27.7], [-10.38, 7.64, 46.22], [-10.62, 5.71, 46.72], [-11.69, 5.19, 44.99], [-8.95, 8.33, 44.93], [-10.07, 7.79, 43.21], [-10.58, 5.72, 43.24], [-11.69, 5.19, 41.53], [-8.95, 8.33, 41.53], [-10.07, 7.79, 39.81], [-10.57, 5.73, 39.81], [-11.69, 5.19, 38.1], [-8.95, 8.33, 38.1], [-10.07, 7.79, 36.38], [-10.57, 5.73, 36.38], [-11.69, 5.19, 34.67], [-8.95, 8.33, 34.67], [-10.07, 7.79, 33.01], [-10.56, 5.74, 32.99], [-11.67, 5.23, 31.28], [-8.89, 8.36, 31.31], [-10.34, 7.67, 30.12], [-10.57, 5.76, 29.62], [1.25, 5.56, 46.22], [1.01, 3.63, 46.72], [-0.05, 3.11, 44.99], [-0.55, 1.04, 44.93], [1.56, 5.71, 43.21], [1.06, 3.64, 43.24], [-0.05, 3.11, 41.53], [-0.55, 1.04, 41.53], [1.57, 5.71, 39.81], [1.07, 3.65, 39.81], [-0.05, 3.11, 38.1], [-0.55, 1.04, 38.1], [1.57, 5.71, 36.38], [1.07, 3.65, 36.38], [-0.05, 3.11, 34.67], [-0.55, 1.04, 34.67], [1.57, 5.73, 32.91], [1.06, 3.64, 32.95], [-0.08, 3.05, 31.26], [-0.56, 1.03, 31.14], [1.48, 5.7, 29.26], [1.07, 3.65, 29.55], [-4.57, 6.6, 46.22], [-4.81, 4.67, 46.72], [-5.87, 4.15, 44.99], [-3.13, 7.28, 44.93], [-4.26, 6.75, 43.21], [-4.76, 4.68, 43.24], [-5.87, 4.15, 41.53], [-3.14, 7.29, 41.53], [-4.25, 6.75, 39.81], [-4.75, 4.69, 39.81], [-5.87, 4.15, 38.1], [-3.14, 7.29, 38.1], [-4.25, 6.75, 36.38], [-4.75, 4.69, 36.38], [-5.87, 4.15, 34.67], [-3.14, 7.29, 34.67], [-4.24, 6.73, 32.93], [-4.78, 4.66, 32.95], [-5.97, 4.01, 31.3], [-3.24, 7.22, 31.19], [-5.05, 6.23, 28.87], [-4.94, 4.35, 29.52], [-3.27, 3.48, 46.22], [-3.51, 1.55, 46.72], [-1.34, 6.23, 44.99], [-1.84, 4.16, 44.93], [-2.96, 3.63, 43.21], [-3.47, 1.56, 43.24], [-1.34, 6.23, 41.53], [-1.84, 4.17, 41.53], [-2.96, 3.63, 39.81], [-3.46, 1.56, 39.81], [-1.34, 6.23, 38.1], [-1.84, 4.17, 38.1], [-2.96, 3.63, 36.38], [-3.46, 1.56, 36.38], [-1.34, 6.23, 34.67], [-1.84, 4.17, 34.67], [-2.98, 3.63, 33.01], [-3.45, 1.57, 32.99], [-1.41, 6.31, 31.3], [-1.79, 4.23, 31.31], [-3.2, 3.55, 30.1], [-3.43, 1.64, 29.67], [-9.09, 4.52, 46.22], [-6.1, 7.79, 46.72], [-7.16, 7.27, 44.99], [-7.66, 5.2, 44.93], [-8.78, 4.67, 43.21], [-6.05, 7.8, 43.24], [-7.16, 7.27, 41.53], [-7.66, 5.21, 41.53], [-8.78, 4.67, 39.81], [-6.05, 7.81, 39.81], [-7.16, 7.27, 38.1], [-7.66, 5.21, 38.1], [-8.78, 4.67, 36.38], [-6.05, 7.81, 36.38], [-7.16, 7.27, 34.67], [-7.66, 5.21, 34.67], [-8.77, 4.68, 32.92], [-6.03, 7.82, 32.95], [-7.12, 7.26, 31.26], [-7.65, 5.23, 31.17], [-8.65, 5.12, 29.28], [-6.21, 7.86, 29.4]], "largest_force_eV_per_A": 0.042}, "run_times": ["structure search with the learned potential PET-MAD and D3 (270 atoms): 773 s on 16 vCPUs (AMD EPYC).", "r²SCAN+rVV10 potentials and edges of a bulk crystal in our DFT code, 2 runs (2 to 4 atoms): 4 s each on 16 vCPUs (AMD EPYC).", "HSE06 band edges of a bulk crystal in our DFT code, 2 runs (2 to 4 atoms): 6 to 13 s each on 16 vCPUs (AMD EPYC, Intel Xeon).", "r²SCAN+rVV10 relaxation of a slab in our DFT code, 3 runs (110 to 270 atoms): 69 to 535 s each on 16 vCPUs (AMD EPYC).", "r²SCAN+rVV10 single point of a slab in our DFT code, 3 runs (110 to 270 atoms): 90 to 299 s each on 16 vCPUs (AMD EPYC, Intel Xeon)."]}